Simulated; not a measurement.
{"series": "Local modes of C_O–Sr_Hf in Hf₀.₅Zr₀.₅O₂ in hafnia's polar orthorhombic form, with Hf and Zr in alternate (001) planes, by charge", "what_changes": "the charge", "about": "These values are gathered from the members' own records, and the series may have further members that aren't given here. A pair of members is compared in the methods that have both. The methods disagree on it if two put it in opposite orders, each by more than any stated margin, and it's otherwise too close to tell if one is within that margin. Signs are counted likewise. A percentage is null where the mean size is within the margin. Agreement between methods doesn't show that they're right.", "quantities": [{"quantity": "the harmonic wavenumber of the highest local vibrational mode of the defect's light atoms and their neighbours, in cm⁻¹", "methods_and_checks": ["Plane-wave PAW DFT in VASP, by finite displacements, in cells of 64 to 224 sites. Each method relaxes the defect itself, on one fixed lattice. A mode counts as local only outside the host's phonon bands, so a defect with none may still vibrate faster than one whose mode lies in a gap between them. Another method's value is for the mode that is highest in r²SCAN, though it may not be that method's own highest. It's r²SCAN's value times their ratio, which may be from a smaller cell or fewer k-points. A small v is a vacancy. For modes of heavier atoms, r²SCAN passed a check against 45 measured lines in semiconductors, with none in an oxide. It found no mode for one. Its harmonic values of the rest were 2.0% off on average and 9% at worst, and its changes between defects in one host were 8% off, with the right sign in 269 of the 270 that were over 3%. HSE06 was about 2% off, and PBEsol and RPBE 3 to 4% too low."], "members": [{"member": "-2", "note": "In r²SCAN it lies 12% above the host's phonon bands. The light atom with the largest share is C (86%), which is nearest to O at 1.56 Å and Zr at 2.10 Å.", "r²SCAN": 880.0, "HSE06": 887.0, "PBEsol": 855.0, "RPBE": 866.0}, {"member": "-1", "note": "In r²SCAN it lies 12% above the host's phonon bands. The light atom with the largest share is C (58%), which is nearest to O at 1.47 Å and Hf at 2.15 Å.", "r²SCAN": 877.0, "RPBE": 861.0}, {"member": "0", "note": "In r²SCAN it lies 20% above the host's phonon bands. The light atom with the largest share is C (80%), which is nearest to O at 1.50 Å and O at 1.50 Å. Its form may be metastable in r²SCAN.", "r²SCAN": 942.0, "HSE06": 977.0, "PBEsol": 941.0, "RPBE": 926.0}, {"member": "+4", "note": "In r²SCAN it lies 97% above the host's phonon bands. The light atom with the largest share is C (73%), which is nearest to O at 1.27 Å and O at 1.28 Å. Its structure changed much as it was relaxed.", "r²SCAN": 1544.0, "HSE06": 1587.0, "PBEsol": 1521.0, "RPBE": 1511.0}], "agreement": {"margin": 10.0, "all methods": {"on_each_member's_sign": {"agree": 4, "disagree": 0}, "on_each_pair's_order": {"agree": 5, "disagree": 0, "too_close_to_tell": 1}}, "RPBE against r²SCAN": {"on_each_member's_sign": {"agree": 4, "disagree": 0}, "on_each_pair's_order": {"agree": 5, "disagree": 0, "too_close_to_tell": 1}, "mean_difference": -19.8, "mean_absolute_difference_as_percent_of_the_mean_size": 1.9, "mean_absolute_difference_in_changes_between_members_as_percent_of_their_mean_size": 2.8}, "HSE06 against r²SCAN": {"on_each_member's_sign": {"agree": 3, "disagree": 0}, "on_each_pair's_order": {"agree": 3, "disagree": 0}, "mean_difference": 28.3, "mean_absolute_difference_as_percent_of_the_mean_size": 2.5, "mean_absolute_difference_in_changes_between_members_as_percent_of_their_mean_size": 5.4}, "PBEsol against r²SCAN": {"on_each_member's_sign": {"agree": 3, "disagree": 0}, "on_each_pair's_order": {"agree": 3, "disagree": 0}, "mean_difference": -16.3, "mean_absolute_difference_as_percent_of_the_mean_size": 1.5, "mean_absolute_difference_in_changes_between_members_as_percent_of_their_mean_size": 3.6}}}]}